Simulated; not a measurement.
{"formula": "Ra3Ti2O7", "space_group": "I4/mmm", "property": "band gap", "method": {"name": "HSE06, without phonons or spin–orbit coupling, but for the values that name the coupling", "program": "dft", "known_error": "In our tests on 25 oxides of early transition metals to which it gave 2 to 4 eV, HSE06 missed the measured gap, mostly an edge of absorption, by 0.4 eV on average, and was usually too wide."}, "notes": ["The change that spin–orbit coupling makes to the gap is from HSE06 made self-consistent with it.", "Coordinates of k are in the reciprocal axes of the conventional cell.", "The remaining notes are on the crystal's structure and ground state.", "Nearly all the compounds of Ra from which the hull is built are copies of like elements' compounds, so a missing competing phase is likelier than usual."], "structure": {"cell": {"a": 4.063, "c": 21.956}, "sites": [["Ra", "2a", 0, 0, 0], ["Ra", "4e", 0, 0, 0.1825], ["Ti", "4e", 0, 0, 0.4063], ["O", "2b", 0, 0, 0.5], ["O", "4e", 0, 0, 0.3189], ["O", "8g", 0, 0.5, 0.0938]], "relaxed_in": "r²SCAN", "starting_structure": "a guess, made by putting other elements into another crystal's structure, with its cell estimated from like compounds, by learned potentials and a fit to DFT's volumes"}, "values": {"band_gap_eV": 3.25, "gap_type": "direct", "valence_top_at": "zone-boundary point k = (0, 0, 1)", "conduction_bottom_at": "zone-boundary point k = (0, 0, 1)", "least_direct_gap_eV": 3.25, "band_gap_with_spin_orbit_eV": 3.05, "least_direct_gap_with_spin_orbit_eV": 3.05}, "ground_state": {"method": "r²SCAN", "program": "dft", "energy_above_hull_meV_per_atom": 38, "band_gap_eV": 2.21, "band_gap_with_spin_orbit_eV": 2.05, "magnetic_order": "none"}, "notes_on_the_results": {"notes": ["The conduction bands are as low at Γ, to within 0.01 eV.", "The remaining notes are on the crystal's structure and ground state.", "Another structure of this formula, one built by analogy with a form of Ba₃Ti₂O₇, in space group Fmm2, lies 11 meV per atom below the crystal."]}, "run_times": {"this_property": ["HSE06 single point with band energies, 2 runs (12 atoms): 11 s (64 k-points, bands at 4 k-points) and 14 s (25 k-points, bands at 1 k-point) on 16 vCPUs.", "HSE06+SOC single point with band energies (12 atoms, 25 k-points, bands at 1 k-point): 5.7 min on 32 vCPUs (Intel Xeon).", "Together these used 3.2 vCPU-hours."]}}